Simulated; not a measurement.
{"series": "Ordered monolayers: R–COOH → RCOO* + H*; bare Cu₂O(111); 3.23 molecules per nm²", "what_changes": "the tail", "about": "These values are gathered from the members' own records, and the series may have further members that aren't given here. A pair of members is compared in the methods that have both. The methods disagree on it if two put it in opposite orders, each by more than any stated margin, and it's otherwise too close to tell if one is within that margin. Signs are counted likewise. A percentage is null where the mean size is within the margin. Agreement between methods doesn't show that they're right.", "quantities": [{"quantity": "the energy of the equation, per molecule, in eV", "methods_and_checks": ["Plane-wave PAW DFT in VASP 6.6.1, at 0 K with no vibrations. rev-vdW-DF2 relaxed the structures, and r²SCAN+rVV10, optB88-vdW and BEEF-vdW are single points on those. These calculations missed our marks against measured monolayers, as their changes of work function are off by 69 to 87%, mostly too negative, and their energies are unchecked. A second, harder search of 55 random layers found a packing over 0.1 eV lower for 3 of them, by up to 0.3 eV (16%). It moved their changes of work function, which depend strongly on the packing, by about 0.14 eV (12%) on average, and by up to 1.6 eV."], "members": [{"member": "R = ethyl", "note": "Protons moved as it relaxed. In each cell the molecules have given none to the face, where by the equation they give 1. The values are of the relaxed structure. One of the face's Cu has moved by 1.3 Å under the layer, and the values include that change of the face.", "rev-vdW-DF2": -1.64, "r²SCAN+rVV10": -1.75, "optB88-vdW": -1.76, "BEEF-vdW": -1.36}, {"member": "R = butyl", "note": "One of the face's Cu has moved by 1.3 Å under the layer, and the values include that change of the face.", "rev-vdW-DF2": -1.77, "r²SCAN+rVV10": -1.9, "optB88-vdW": -1.97, "BEEF-vdW": -1.49}, {"member": "R = 1H,1H,2H,2H-perfluorohexyl", "note": "Protons moved as it relaxed. In each cell the molecules have given none to the face, where by the equation they give 1. The values are of the relaxed structure. One of the face's Cu has moved by 1.7 Å under the layer, and the values include that change of the face.", "rev-vdW-DF2": -1.91, "r²SCAN+rVV10": -2.12, "optB88-vdW": -2.24, "BEEF-vdW": -1.78}, {"member": "R = pentafluorophenyl", "note": "One of the face's Cu has moved by 1.4 Å under the layer, and the values include that change of the face.", "rev-vdW-DF2": -1.97, "r²SCAN+rVV10": -2.15, "optB88-vdW": -2.24, "BEEF-vdW": -1.8}, {"member": "R = phenyl", "note": "Protons moved as it relaxed. In each cell the molecules have given none to the face, where by the equation they give 1. The values are of the relaxed structure. One of the face's Cu has moved by 1.7 Å under the layer, and the values include that change of the face.", "rev-vdW-DF2": -1.76, "r²SCAN+rVV10": -1.89, "optB88-vdW": -1.92, "BEEF-vdW": -1.5}, {"member": "R = benzyl", "note": "Protons moved as it relaxed. In each cell the molecules have given none to the face, where by the equation they give 1. The values are of the relaxed structure. One of the face's Cu has moved by 1.7 Å under the layer, and the values include that change of the face.", "rev-vdW-DF2": -1.84, "r²SCAN+rVV10": -1.99, "optB88-vdW": -2.04, "BEEF-vdW": -1.52}, {"member": "R = octyl", "note": "Protons moved as it relaxed. In each cell the molecules have given none to the face, where by the equation they give 1. The values are of the relaxed structure. One of the face's Cu has moved by 1.4 Å under the layer, and the values include that change of the face.", "rev-vdW-DF2": -2.05, "r²SCAN+rVV10": -2.14, "optB88-vdW": -2.36, "BEEF-vdW": -1.8}, {"member": "R = 1H,1H,2H,2H-perfluorodecyl", "note": "One of the face's Cu has moved by 1.7 Å under the layer, and the values include that change of the face.", "rev-vdW-DF2": -2.19, "r²SCAN+rVV10": -2.47, "optB88-vdW": -2.75, "BEEF-vdW": -2.2}, {"member": "R = 11-aminoundecyl", "note": "Protons moved as it relaxed. In each cell the molecules have given none to the face, where by the equation they give 1. The values are of the relaxed structure. One of the face's Cu has moved by 1.3 Å under the layer, and the values include that change of the face.", "rev-vdW-DF2": -2.38, "r²SCAN+rVV10": -2.46, "optB88-vdW": -2.81, "BEEF-vdW": -2.07}, {"member": "R = 11-hydroxyundecyl", "note": "Protons moved as it relaxed. In each cell the molecules have given none to the face, where by the equation they give 1. The values are of the relaxed structure. One of the face's Cu has moved by 1.3 Å under the layer, and the values include that change of the face.", "rev-vdW-DF2": -2.38, "r²SCAN+rVV10": -2.49, "optB88-vdW": -2.81, "BEEF-vdW": -2.02}, {"member": "R = undec-10-enyl", "note": "Protons moved as it relaxed. In each cell the molecules have given none to the face, where by the equation they give 1. The values are of the relaxed structure. One of the face's Cu has moved by 1.7 Å under the layer, and the values include that change of the face.", "rev-vdW-DF2": -2.25, "r²SCAN+rVV10": -2.36, "optB88-vdW": -2.65, "BEEF-vdW": -1.93}, {"member": "R = undecyl", "note": "Protons moved as it relaxed. In each cell the molecules have given none to the face, where by the equation they give 1. The values are of the relaxed structure. One of the face's Cu has moved by 1.4 Å under the layer, and the values include that change of the face.", "rev-vdW-DF2": -2.28, "r²SCAN+rVV10": -2.38, "optB88-vdW": -2.7, "BEEF-vdW": -1.98}, {"member": "R = 12,12,12-trifluorododecyl", "note": "Protons moved as it relaxed. In each cell the molecules have given none to the face, where by the equation they give 1. The values are of the relaxed structure. One of the face's Cu has moved by 1.3 Å under the layer, and the values include that change of the face.", "rev-vdW-DF2": -2.43, "r²SCAN+rVV10": -2.54, "optB88-vdW": -2.91, "BEEF-vdW": -2.12}, {"member": "R = biphenyl-4-yl", "note": "Protons moved as it relaxed. In each cell the molecules have given none to the face, where by the equation they give 1. The values are of the relaxed structure. One of the face's Cu has moved by 1.4 Å under the layer, and the values include that change of the face.", "rev-vdW-DF2": -2.1, "r²SCAN+rVV10": -2.27, "optB88-vdW": -2.42, "BEEF-vdW": -1.73}, {"member": "R = dodecyl", "note": "Protons moved as it relaxed. In each cell the molecules have given none to the face, where by the equation they give 1. The values are of the relaxed structure. One of the face's Cu has moved by 1.4 Å under the layer, and the values include that change of the face.", "rev-vdW-DF2": -2.37, "r²SCAN+rVV10": -2.44, "optB88-vdW": -2.8, "BEEF-vdW": -2.1}, {"member": "R = octadecyl", "note": "Protons moved as it relaxed. In each cell the molecules have given none to the face, where by the equation they give 1. The values are of the relaxed structure. One of the face's Cu has moved by 1.4 Å under the layer, and the values include that change of the face.", "rev-vdW-DF2": -2.84, "r²SCAN+rVV10": -2.89, "optB88-vdW": -3.47, "BEEF-vdW": -2.54}], "agreement": {"margin": 0.1, "all methods": {"on_each_member's_sign": {"agree": 16, "disagree": 0}, "on_each_pair's_order": {"agree": 89, "disagree": 2, "too_close_to_tell": 29}}, "r²SCAN+rVV10 against rev-vdW-DF2": {"on_each_member's_sign": {"agree": 16, "disagree": 0}, "on_each_pair's_order": {"agree": 92, "disagree": 0, "too_close_to_tell": 28}, "mean_difference": -0.13, "mean_absolute_difference_as_percent_of_the_mean_size": 6.1, "mean_absolute_difference_in_changes_between_members_as_percent_of_their_mean_size": 17.4}, "optB88-vdW against rev-vdW-DF2": {"on_each_member's_sign": {"agree": 16, "disagree": 0}, "on_each_pair's_order": {"agree": 97, "disagree": 0, "too_close_to_tell": 23}, "mean_difference": -0.356, "mean_absolute_difference_as_percent_of_the_mean_size": 16.7, "mean_absolute_difference_in_changes_between_members_as_percent_of_their_mean_size": 45.9}, "BEEF-vdW against rev-vdW-DF2": {"on_each_member's_sign": {"agree": 16, "disagree": 0}, "on_each_pair's_order": {"agree": 92, "disagree": 2, "too_close_to_tell": 26}, "mean_difference": 0.264, "mean_absolute_difference_as_percent_of_the_mean_size": 12.4, "mean_absolute_difference_in_changes_between_members_as_percent_of_their_mean_size": 26.5}}}, {"quantity": "the change of work function, in eV", "methods_and_checks": ["Plane-wave PAW DFT in VASP 6.6.1, at 0 K with no vibrations. rev-vdW-DF2 relaxed the structures, and r²SCAN+rVV10, optB88-vdW and BEEF-vdW are single points on those. These calculations missed our marks against measured monolayers, as their changes of work function are off by 69 to 87%, mostly too negative, and their energies are unchecked. A second, harder search of 55 random layers found a packing over 0.1 eV lower for 3 of them, by up to 0.3 eV (16%). It moved their changes of work function, which depend strongly on the packing, by about 0.14 eV (12%) on average, and by up to 1.6 eV."], "members": [{"member": "R = ethyl", "note": "Protons moved as it relaxed. In each cell the molecules have given none to the face, where by the equation they give 1. The values are of the relaxed structure. One of the face's Cu has moved by 1.3 Å under the layer, and the values include that change of the face.", "rev-vdW-DF2": -1.38, "r²SCAN+rVV10": -1.43, "optB88-vdW": -1.38, "BEEF-vdW": -1.28}, {"member": "R = butyl", "note": "One of the face's Cu has moved by 1.3 Å under the layer, and the values include that change of the face.", "rev-vdW-DF2": -0.63, "r²SCAN+rVV10": -0.65, "optB88-vdW": -0.63, "BEEF-vdW": -0.51}, {"member": "R = 1H,1H,2H,2H-perfluorohexyl", "note": "Protons moved as it relaxed. In each cell the molecules have given none to the face, where by the equation they give 1. The values are of the relaxed structure. One of the face's Cu has moved by 1.7 Å under the layer, and the values include that change of the face.", "rev-vdW-DF2": 0.36, "r²SCAN+rVV10": 0.33, "optB88-vdW": 0.37, "BEEF-vdW": 0.47}, {"member": "R = pentafluorophenyl", "note": "One of the face's Cu has moved by 1.4 Å under the layer, and the values include that change of the face.", "rev-vdW-DF2": 0.78, "r²SCAN+rVV10": 0.78, "optB88-vdW": 0.8, "BEEF-vdW": 0.92}, {"member": "R = phenyl", "note": "Protons moved as it relaxed. In each cell the molecules have given none to the face, where by the equation they give 1. The values are of the relaxed structure. One of the face's Cu has moved by 1.7 Å under the layer, and the values include that change of the face.", "rev-vdW-DF2": -1.69, "r²SCAN+rVV10": -1.75, "optB88-vdW": -1.7, "BEEF-vdW": -1.61}, {"member": "R = benzyl", "note": "Protons moved as it relaxed. In each cell the molecules have given none to the face, where by the equation they give 1. The values are of the relaxed structure. One of the face's Cu has moved by 1.7 Å under the layer, and the values include that change of the face.", "rev-vdW-DF2": -1.02, "r²SCAN+rVV10": -1.06, "optB88-vdW": -1.02, "BEEF-vdW": -0.93}, {"member": "R = octyl", "note": "Protons moved as it relaxed. In each cell the molecules have given none to the face, where by the equation they give 1. The values are of the relaxed structure. One of the face's Cu has moved by 1.4 Å under the layer, and the values include that change of the face.", "rev-vdW-DF2": -1.3, "r²SCAN+rVV10": -1.34, "optB88-vdW": -1.3, "BEEF-vdW": -1.21}, {"member": "R = 1H,1H,2H,2H-perfluorodecyl", "note": "One of the face's Cu has moved by 1.7 Å under the layer, and the values include that change of the face.", "rev-vdW-DF2": 0.65, "r²SCAN+rVV10": 0.63, "optB88-vdW": 0.66, "BEEF-vdW": 0.77}, {"member": "R = 11-aminoundecyl", "note": "Protons moved as it relaxed. In each cell the molecules have given none to the face, where by the equation they give 1. The values are of the relaxed structure. One of the face's Cu has moved by 1.3 Å under the layer, and the values include that change of the face.", "rev-vdW-DF2": -2.04, "r²SCAN+rVV10": -2.09, "optB88-vdW": -2.03, "BEEF-vdW": -1.93}, {"member": "R = 11-hydroxyundecyl", "note": "Protons moved as it relaxed. In each cell the molecules have given none to the face, where by the equation they give 1. The values are of the relaxed structure. One of the face's Cu has moved by 1.3 Å under the layer, and the values include that change of the face.", "rev-vdW-DF2": -1.02, "r²SCAN+rVV10": -1.06, "optB88-vdW": -1.02, "BEEF-vdW": -0.93}, {"member": "R = undec-10-enyl", "note": "Protons moved as it relaxed. In each cell the molecules have given none to the face, where by the equation they give 1. The values are of the relaxed structure. One of the face's Cu has moved by 1.7 Å under the layer, and the values include that change of the face.", "rev-vdW-DF2": -0.99, "r²SCAN+rVV10": -1.02, "optB88-vdW": -0.99, "BEEF-vdW": -0.9}, {"member": "R = undecyl", "note": "Protons moved as it relaxed. In each cell the molecules have given none to the face, where by the equation they give 1. The values are of the relaxed structure. One of the face's Cu has moved by 1.4 Å under the layer, and the values include that change of the face.", "rev-vdW-DF2": -1.24, "r²SCAN+rVV10": -1.29, "optB88-vdW": -1.24, "BEEF-vdW": -1.16}, {"member": "R = 12,12,12-trifluorododecyl", "note": "Protons moved as it relaxed. In each cell the molecules have given none to the face, where by the equation they give 1. The values are of the relaxed structure. One of the face's Cu has moved by 1.3 Å under the layer, and the values include that change of the face.", "rev-vdW-DF2": -0.42, "r²SCAN+rVV10": -0.45, "optB88-vdW": -0.42, "BEEF-vdW": -0.33}, {"member": "R = biphenyl-4-yl", "note": "Protons moved as it relaxed. In each cell the molecules have given none to the face, where by the equation they give 1. The values are of the relaxed structure. One of the face's Cu has moved by 1.4 Å under the layer, and the values include that change of the face.", "rev-vdW-DF2": -1.44, "r²SCAN+rVV10": -1.49, "optB88-vdW": -1.46, "BEEF-vdW": -1.38}, {"member": "R = dodecyl", "note": "Protons moved as it relaxed. In each cell the molecules have given none to the face, where by the equation they give 1. The values are of the relaxed structure. One of the face's Cu has moved by 1.4 Å under the layer, and the values include that change of the face.", "rev-vdW-DF2": -1.04, "r²SCAN+rVV10": -1.07, "optB88-vdW": -1.03, "BEEF-vdW": -0.93}, {"member": "R = octadecyl", "note": "Protons moved as it relaxed. In each cell the molecules have given none to the face, where by the equation they give 1. The values are of the relaxed structure. One of the face's Cu has moved by 1.4 Å under the layer, and the values include that change of the face.", "rev-vdW-DF2": -1.27, "r²SCAN+rVV10": -1.31, "optB88-vdW": -1.27, "BEEF-vdW": -1.17}], "agreement": {"margin": 0.3, "all methods": {"on_each_member's_sign": {"agree": 16, "disagree": 0}, "on_each_pair's_order": {"agree": 89, "disagree": 0, "too_close_to_tell": 31}}, "r²SCAN+rVV10 against rev-vdW-DF2": {"on_each_member's_sign": {"agree": 16, "disagree": 0}, "on_each_pair's_order": {"agree": 89, "disagree": 0, "too_close_to_tell": 31}, "mean_difference": -0.0363, "mean_absolute_difference_as_percent_of_the_mean_size": 3.4, "mean_absolute_difference_in_changes_between_members_as_percent_of_their_mean_size": 1.9}, "optB88-vdW against rev-vdW-DF2": {"on_each_member's_sign": {"agree": 16, "disagree": 0}, "on_each_pair's_order": {"agree": 89, "disagree": 0, "too_close_to_tell": 31}, "mean_difference": 0.00188, "mean_absolute_difference_as_percent_of_the_mean_size": 0.5, "mean_absolute_difference_in_changes_between_members_as_percent_of_their_mean_size": 1.0}, "BEEF-vdW against rev-vdW-DF2": {"on_each_member's_sign": {"agree": 16, "disagree": 0}, "on_each_pair's_order": {"agree": 89, "disagree": 0, "too_close_to_tell": 31}, "mean_difference": 0.0988, "mean_absolute_difference_as_percent_of_the_mean_size": 9.1, "mean_absolute_difference_in_changes_between_members_as_percent_of_their_mean_size": 2.4}}}]}